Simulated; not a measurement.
{"material": "Fdd2 Au₂O₃(010) on Pm-3m RbCaF₃(110)", "family": "junctions of semiconductors and insulators", "design": {"substrate": "RbCaF3", "film": "Au2O3", "fit": 1}, "method": "One abrupt interface between two stoichiometric slabs in vacuum, at 0 K, with the film strained to the substrate. Indices are on the axes of each space group's standard setting. Each crystal was relaxed beforehand in r²SCAN+rVV10 in VASP. The learned potential PET-MAD ranked its faces and endings, and with D3 chose the arrangement, and but for magnetic metals and some other magnets set the film's thinning and inner displacements and each slab's far face, which DFT holds as they are. r²SCAN+rVV10 in our DFT code (PAW, 480 eV, dipole correction) relaxed up to 6 Å on each side of the interface, and the same atoms of each slab alone, for up to three pairs of endings. The values are those of the pair with the highest work of separation less the cost of its two cuts, which is the potential's less what the bare slabs gain in DFT. Band edges are those of the unstrained bulk crystals in HSE06, plus any spin–orbit shift from r²SCAN in VASP, lined up by the atoms' potentials in each slab's middle, and followed to the interface along any field there.", "check_against_measurements": {"summary": "The valence offsets were compared with published measurements on 103 pairs, whatever face was measured, and the conduction offsets on 40, many of them derived from measured gaps. They were 0.91 and 0.93 eV off (root mean square). Half of the valence offsets were within 0.38 eV, but 19 missed by over 1 eV, and the worst by 3.9 eV. Sorted afterwards, those with a face that is said to be made neutral by a partly filled plane, or with a warning of a field, did no better than predicting no change, and those with a gap of over 6 eV were about 1.2 eV off. The work and the dipole are unchecked. About a fifth of the library was added after this comparison: most of its magnets, ordered alloys and semimetals, every crystal of over 24 atoms, and those with Pr, Nd or a noble gas.", "properties": {"valence offset": {"bar": "missed, with a mean error in a change of 0.92 eV, against a bar of 0.35 and 1.76 for predicting no change", "least_change_taken_as_resolved": "0.95 eV"}, "conduction offset": {"bar": "missed, with a mean error in a change of 0.70 eV, against a bar of 0.35 and 1.42 for predicting no change", "least_change_taken_as_resolved": "0.95 eV"}}}, "known_limit": "Our DFT code often warns that a k-mesh, which is shifted off Γ, lacks the crystal's symmetry. For 107 bulk crystals with that warning, the HSE06 gaps were within 0.1 eV of VASP's. Its effect on the slabs is untested.", "warnings": ["Nothing tests how far the two crystals would react in time, or whether this interface could be grown. Other faces, endings or oxygen contents can give very different values."], "caution": "Some of these results are doubtful; see the notes after them.", "substrate": {"formula": "RbCaF3", "space_group": "Pm-3m", "lattice_lengths_A": [4.438, 4.438, 4.438], "face": "(110)", "cells_in_the_ending": 1, "outer_planes_before_relaxing": "F, RbCaF at 1.6 Å (the cut goes through a plane of F₂, and leaves it partly filled, with F)", "on_the_relaxed_bare_face": "each element's outermost atom lies at a depth of 0.0 Å for F, 1.0 Å for Ca and 1.1 Å for Rb", "hse06_gap_eV": 8.72, "r2scan_rvv10_gap_without_spin_orbit_coupling_eV": 7.38, "spin_orbit_coupling_included": true, "bare_ionisation_energy_eV": 9.56, "bare_electron_affinity_eV": 0.84}, "film": {"formula": "Au2O3", "space_group": "Fdd2", "lattice_lengths_A": [10.542, 12.862, 3.847], "face": "(010)", "cells_in_the_ending": 1, "outer_planes_before_relaxing": "O, Au at 0.5 Å, O at 1.1 Å, Au at 1.6 Å", "on_the_relaxed_bare_face": "each element's outermost atom lies at a depth of 0.0 Å for O and 0.5 Å for Au", "note": "The lattice lengths are the unstrained crystal's, and the bare levels the strained film's.", "hse06_gap_eV": 2.5, "r2scan_rvv10_gap_without_spin_orbit_coupling_eV": 1.28, "spin_orbit_coupling_included": true, "bare_ionisation_energy_eV": 7.61, "bare_electron_affinity_eV": 5.11}, "fit": "4 cells of Au₂O₃(010) on 3 of RbCaF₃(110), with [001] along [1-11], in 83.5 Å² and 230 atoms; the film is strained by +3.1% and −0.1% in the plane and −1.1% along its normal", "values": {"valence_offset_eV": 3.22, "conduction_offset_eV": -2.99, "work_of_separation_J_per_m2": 1.49, "shortest_distance_across_A": 2.01, "interface_dipole_eV": 1.28, "alignment": "straddling (type I), with the lower conduction edge in Au₂O₃ and the higher valence edge in Au₂O₃"}, "standard_errors": {}, "definitions": {"valence_offset_eV": "The film's valence edge less the substrate's.", "conduction_offset_eV": "The film's conduction edge less the substrate's.", "work_of_separation_J_per_m2": "The energy to part the interface into two relaxed slabs, with the film still strained.", "shortest_distance_across_A": "The shortest distance between an atom of the substrate and one of the film.", "interface_dipole_eV": "How far joining raises the film's levels against the substrate's, from where a common vacuum level puts them."}, "search": ["the learned potential PET-MAD, with D3's dispersion, relaxed 32 placings, and has a work of separation of 1.51 J/m² for this one", "RbCaF₃ ends, before relaxing and in one cell of its face, in F, RbCaF at 1.6 Å (the cut goes through a plane of F₂, and leaves it partly filled, with F)", "Au₂O₃ ends, before relaxing and in one cell of its face, in O, Au at 0.5 Å, O at 1.1 Å, Au at 1.6 Å"], "other_endings": [], "bonding": "shortest distance across 2.01 Å (Au–F, the film's atom first); contacts within 1.17 times their covalent radii and 0.7 Å of both atoms' shortest: Au–F 4.8 per nm² at 2.01–2.10 Å, O–Ca 3.6 per nm² at 2.25–2.55 Å, O–Rb 3.6 per nm² at 2.62–3.14 Å", "structure": {"cell_A": [[4.438, 6.276, 0.0], [-8.875, 6.276, 0.0], [0.0, 0.0, 53.76]], "symbols": "F Rb Ca F F F Rb Ca F F F Rb Ca F F F Rb Ca F F F Rb Ca F F F Rb Ca F F F Rb Ca F F F Rb Ca F F F Rb Ca F F F Rb Ca F F F Rb Ca F F F Rb Ca F F F Rb Ca F F F Rb Ca F F F Rb Ca F F F Rb Ca F F F Rb Ca F F F Rb Ca F F O Au O Au O O Au O Au O O Au O Au O O Au O Au O O Au O Au O O Au O Au O O Au O Au O O Au O Au O O Au O Au O O Au O Au O O Au O Au O O Au O Au O O Au O Au O O Au O Au O O Au O Au O O Au O Au O O Au O Au O O Au O Au O O Au O Au O O Au O Au O O Au O Au O O Au O Au O O Au O Au O O Au O Au O O Au O Au O O Au O Au O O Au O Au O O Au O Au O", "substrate_atoms": 90, "positions_from_the_learned_potential_A": [[-2.22, 8.25, 6.92], [-4.43, 9.38, 8.03], [-2.21, 6.37, 7.94], [-4.43, 6.0, 7.82], [-2.22, 10.83, 9.31], [-2.22, 7.57, 9.75], [-4.44, 6.25, 11.14], [-2.22, 9.4, 11.04], [-4.44, 9.45, 11.07], [-2.22, 7.84, 12.64], [-2.22, 10.98, 12.64], [-4.44, 9.41, 14.2], [-2.22, 6.28, 14.2], [-4.44, 6.28, 14.2], [-6.66, 4.71, 15.77], [-2.22, 7.84, 15.77], [-4.44, 6.28, 17.34], [-2.22, 9.41, 17.34], [-4.44, 9.41, 17.34], [-2.22, 7.84, 18.91], [-2.22, 10.98, 18.91], [-4.48, 9.36, 20.4], [-2.2, 6.3, 20.45], [-4.43, 6.22, 20.42], [-2.65, 10.84, 21.9], [-2.2, 7.9, 22.15], [-4.12, 6.29, 23.32], [-2.04, 9.64, 23.65], [-4.38, 9.34, 24.26], [-6.6, 5.81, 24.34], [-6.65, 8.25, 6.92], [0.0, 3.1, 8.03], [-6.65, 6.37, 7.94], [-4.43, 12.27, 7.82], [2.22, 4.56, 9.31], [-6.66, 7.57, 9.75], [-4.44, 12.52, 11.14], [-6.65, 9.4, 11.04], [0.0, 3.17, 11.07], [-6.66, 7.84, 12.64], [2.22, 4.71, 12.64], [0.0, 3.14, 14.2], [-6.66, 6.28, 14.2], [-0.0, 0.0, 14.2], [2.22, 4.71, 15.77], [-6.66, 7.84, 15.77], [-0.0, 0.0, 17.34], [2.22, 3.14, 17.34], [0.0, 3.14, 17.34], [-6.66, 7.84, 18.91], [2.22, 4.71, 18.91], [-0.05, 3.11, 20.4], [-6.66, 6.28, 20.52], [-0.01, 0.13, 20.44], [2.27, 4.62, 22.26], [-6.34, 7.81, 22.19], [4.25, 6.18, 23.45], [2.07, 2.93, 23.91], [-0.02, 2.72, 23.27], [0.96, 8.06, 24.83], [-2.22, 1.98, 6.92], [0.0, 9.38, 8.03], [2.22, 6.37, 7.94], [0.0, 6.0, 7.82], [-2.22, 4.56, 9.31], [2.21, 7.57, 9.75], [0.0, 6.25, 11.14], [-2.22, 3.12, 11.04], [-4.44, 3.17, 11.07], [-2.22, 1.57, 12.64], [-2.22, 4.71, 12.64], [-4.44, 3.14, 14.2], [2.22, 6.28, 14.2], [0.0, 6.28, 14.2], [-2.22, 4.71, 15.77], [-2.22, 1.57, 15.77], [-0.0, 6.28, 17.34], [-2.22, 3.14, 17.34], [-4.44, 3.14, 17.34], [-2.22, 1.57, 18.91], [-2.22, 4.71, 18.91], [-4.4, 3.16, 20.33], [2.23, 6.23, 20.48], [0.01, 6.25, 20.36], [-2.06, 4.68, 21.94], [2.1, 7.81, 22.01], [-0.02, 6.31, 23.18], [-2.24, 3.12, 23.55], [-4.42, 3.54, 23.03], [-1.45, 4.85, 24.77], [-1.11, 1.19, 46.84], [3.64, 5.61, 46.32], [-4.83, 9.97, 46.09], [-1.89, 2.19, 45.35], [2.3, 5.6, 44.75], [-2.74, 3.17, 43.73], [3.01, 4.45, 43.26], [-1.08, 1.14, 42.68], [0.64, 6.09, 42.11], [-5.31, 9.66, 41.64], [1.91, 5.74, 40.54], [2.31, 3.74, 40.09], [-3.87, 11.33, 39.5], [1.33, 6.78, 38.92], [-1.08, 0.8, 38.46], [0.59, 7.86, 37.37], [4.1, 5.99, 36.91], [2.23, 5.84, 36.33], [1.75, 7.66, 35.74], [-4.2, 11.23, 35.28], [-1.42, 1.03, 34.18], [3.42, 5.31, 33.73], [-4.98, 9.76, 33.14], [-2.0, 2.07, 32.56], [2.25, 5.51, 32.1], [-2.74, 3.16, 31.0], [3.0, 4.44, 30.53], [-1.08, 1.15, 29.95], [0.66, 6.1, 29.4], [-5.31, 9.69, 28.87], [1.98, 5.75, 27.9], [2.37, 3.81, 27.25], [-3.8, 11.41, 26.63], [1.51, 6.92, 26.38], [-1.04, 0.93, 25.8], [-4.44, 5.9, 46.84], [-4.13, 4.04, 46.32], [0.72, 8.4, 46.09], [-5.22, 6.9, 45.35], [-5.46, 4.03, 44.75], [-6.07, 7.88, 43.73], [-0.31, 9.16, 43.26], [-4.41, 5.85, 42.68], [-2.68, 10.8, 42.11], [0.24, 8.09, 41.64], [-5.86, 4.17, 40.54], [-1.02, 8.45, 40.09], [-2.76, 3.49, 39.5], [-6.43, 5.21, 38.92], [-4.4, 5.51, 38.46], [-7.18, 6.3, 37.37], [-3.66, 4.42, 36.91], [-5.54, 4.27, 36.33], [-6.02, 6.09, 35.74], [-3.09, 3.39, 35.28], [-4.75, 5.74, 34.18], [-4.35, 3.74, 33.73], [0.57, 8.2, 33.14], [-5.32, 6.78, 32.56], [-5.51, 3.94, 32.1], [-6.07, 7.86, 31.0], [-0.34, 9.14, 30.54], [-4.41, 5.88, 29.93], [-2.68, 10.81, 29.4], [0.26, 8.11, 28.93], [-5.84, 4.21, 27.88], [-0.98, 8.46, 27.34], [-2.62, 3.54, 26.86], [-6.28, 5.22, 26.25], [-4.36, 5.43, 25.8], [1.1, 4.33, 46.84], [1.42, 2.47, 46.32], [-7.05, 6.83, 46.09], [0.33, 5.33, 45.35], [0.08, 2.46, 44.75], [-0.52, 6.31, 43.73], [0.8, 1.31, 43.26], [1.14, 4.28, 42.68], [-1.58, 2.96, 42.11], [-7.53, 6.52, 41.64], [-0.31, 2.6, 40.54], [0.09, 0.6, 40.09], [-6.09, 8.2, 39.5], [-0.89, 3.64, 38.92], [1.14, 3.94, 38.46], [-1.63, 4.73, 37.37], [1.88, 2.85, 36.91], [0.01, 2.7, 36.33], [-0.47, 4.52, 35.74], [-6.42, 8.09, 35.28], [0.8, 4.17, 34.18], [1.2, 2.17, 33.73], [-7.2, 6.63, 33.14], [0.22, 5.21, 32.56], [0.03, 2.37, 32.1], [-0.52, 6.3, 31.0], [0.79, 1.3, 30.53], [1.13, 4.27, 29.96], [-1.54, 2.98, 29.4], [-7.48, 6.53, 28.92], [-0.21, 2.66, 27.88], [0.17, 0.65, 27.32], [-6.04, 8.37, 26.34], [-0.74, 3.79, 26.33], [1.16, 4.08, 25.69], [-2.22, 9.03, 46.84], [-1.91, 7.18, 46.32], [-1.5, 5.26, 46.09], [-3.0, 10.04, 45.35], [-3.24, 7.17, 44.75], [-3.85, 11.02, 43.73], [-2.53, 6.02, 43.26], [-2.19, 8.99, 42.68], [-4.9, 7.66, 42.11], [-1.98, 4.95, 41.64], [-3.64, 7.31, 40.54], [-3.24, 5.31, 40.09], [-0.54, 6.63, 39.5], [-4.21, 8.35, 38.92], [-2.19, 8.65, 38.46], [-4.96, 9.43, 37.37], [-1.44, 7.56, 36.91], [-3.32, 7.41, 36.33], [-3.8, 9.23, 35.74], [-0.87, 6.52, 35.28], [-2.53, 8.88, 34.18], [-2.13, 6.88, 33.73], [-1.65, 5.06, 33.14], [-3.11, 9.92, 32.56], [-3.3, 7.08, 32.1], [-3.85, 11.0, 31.0], [-2.55, 6.02, 30.54], [-2.22, 8.98, 29.97], [-4.91, 7.7, 29.36], [-1.92, 4.99, 28.94], [-3.69, 7.38, 27.77], [-3.2, 5.34, 27.37], [-0.42, 6.65, 26.8], [-4.07, 8.42, 26.13], [-2.13, 8.6, 25.72]], "relaxed_positions_A": [[-2.22, 8.25, 6.92], [-4.43, 9.38, 8.03], [-2.21, 6.37, 7.94], [-4.43, 6.0, 7.82], [-2.22, 10.83, 9.31], [-2.22, 7.57, 9.75], [-4.44, 6.25, 11.14], [-2.22, 9.4, 11.04], [-4.44, 9.45, 11.07], [-2.22, 7.84, 12.64], [-2.22, 10.98, 12.64], [-4.44, 9.41, 14.2], [-2.22, 6.28, 14.2], [-4.44, 6.28, 14.2], [-6.66, 4.71, 15.77], [-2.22, 7.84, 15.77], [-4.44, 6.28, 17.34], [-2.22, 9.41, 17.34], [-4.44, 9.41, 17.34], [-2.22, 7.84, 18.91], [-2.22, 10.98, 18.91], [-4.49, 9.41, 20.44], [-2.16, 6.27, 20.45], [-4.4, 6.2, 20.42], [-2.58, 10.9, 22.07], [-2.08, 7.84, 22.13], [-4.11, 6.35, 23.28], [-1.9, 9.47, 23.61], [-4.39, 9.35, 24.22], [-6.66, 6.59, 24.54], [-6.65, 8.25, 6.92], [0.0, 3.1, 8.03], [-6.65, 6.37, 7.94], [-4.43, 12.27, 7.82], [2.22, 4.56, 9.31], [-6.66, 7.57, 9.75], [-4.44, 12.52, 11.14], [-6.65, 9.4, 11.04], [0.0, 3.17, 11.07], [-6.66, 7.84, 12.64], [2.22, 4.71, 12.64], [0.0, 3.14, 14.2], [-6.66, 6.28, 14.2], [0.0, 0.0, 14.2], [2.22, 4.71, 15.77], [-6.66, 7.84, 15.77], [0.0, 0.0, 17.34], [2.22, 3.14, 17.34], [0.0, 3.14, 17.34], [-6.66, 7.84, 18.91], [2.22, 4.71, 18.91], [0.05, 3.07, 20.47], [-6.64, 6.26, 20.53], [0.02, 0.07, 20.44], [2.29, 4.54, 22.16], [-6.29, 7.86, 22.07], [4.21, 6.0, 23.54], [2.06, 2.69, 23.99], [-0.01, 2.68, 23.27], [0.79, 8.09, 24.72], [-2.22, 1.98, 6.92], [0.0, 9.38, 8.03], [2.22, 6.37, 7.94], [0.0, 6.0, 7.82], [-2.22, 4.56, 9.31], [2.21, 7.57, 9.75], [0.0, 6.25, 11.14], [-2.22, 3.12, 11.04], [-4.44, 3.17, 11.07], [-2.22, 1.57, 12.64], [-2.22, 4.71, 12.64], [-4.44, 3.14, 14.2], [2.22, 6.28, 14.2], [0.0, 6.28, 14.2], [-2.22, 4.71, 15.77], [-2.22, 1.57, 15.77], [0.0, 6.28, 17.34], [-2.22, 3.14, 17.34], [-4.44, 3.14, 17.34], [-2.22, 1.57, 18.91], [-2.22, 4.71, 18.91], [-4.34, 3.1, 20.3], [2.26, 6.22, 20.49], [0.05, 6.26, 20.32], [-1.95, 4.61, 21.9], [2.09, 7.75, 22.04], [0.17, 6.0, 23.19], [-2.23, 3.09, 23.55], [-4.35, 3.68, 22.96], [-1.56, 4.91, 24.71], [-1.18, 1.27, 46.77], [3.57, 5.69, 46.25], [-4.89, 10.06, 46.02], [-1.95, 2.28, 45.28], [2.24, 5.69, 44.67], [-2.8, 3.26, 43.66], [2.95, 4.53, 43.18], [-1.14, 1.23, 42.61], [0.58, 6.18, 42.04], [-5.37, 9.75, 41.57], [1.84, 5.82, 40.47], [2.25, 3.83, 40.01], [-3.93, 11.42, 39.43], [1.27, 6.86, 38.84], [-1.14, 0.89, 38.39], [0.52, 7.95, 37.29], [4.04, 6.08, 36.84], [2.17, 5.93, 36.25], [1.69, 7.75, 35.67], [-4.26, 11.32, 35.21], [-1.48, 1.12, 34.11], [3.36, 5.39, 33.65], [-5.04, 9.85, 33.07], [-2.06, 2.16, 32.48], [2.19, 5.59, 32.02], [-2.8, 3.24, 30.93], [2.95, 4.53, 30.46], [-1.14, 1.25, 29.89], [0.6, 6.2, 29.34], [-5.36, 9.77, 28.81], [1.92, 5.87, 27.82], [2.31, 3.93, 27.2], [-3.88, 11.58, 26.5], [1.41, 7.01, 26.29], [-1.16, 1.09, 25.71], [-4.5, 5.98, 46.77], [-4.19, 4.13, 46.25], [0.66, 8.49, 46.02], [-5.28, 6.98, 45.28], [-5.52, 4.12, 44.67], [-6.13, 7.96, 43.66], [-0.37, 9.24, 43.18], [-4.47, 5.94, 42.61], [-2.75, 10.89, 42.04], [0.18, 8.18, 41.57], [-5.92, 4.26, 40.47], [-1.08, 8.53, 40.01], [-2.82, 3.57, 39.43], [-6.5, 5.3, 38.84], [-4.47, 5.59, 38.39], [-7.24, 6.38, 37.29], [-3.72, 4.51, 36.84], [-5.6, 4.36, 36.25], [-6.08, 6.18, 35.67], [-3.15, 3.47, 35.21], [-4.81, 5.82, 34.11], [-4.41, 3.83, 33.65], [0.5, 8.28, 33.07], [-5.39, 6.86, 32.48], [-5.58, 4.02, 32.02], [-6.13, 7.95, 30.93], [-0.39, 9.24, 30.47], [-4.47, 5.97, 29.88], [-2.76, 10.9, 29.3], [0.19, 8.2, 28.86], [-5.97, 4.26, 27.74], [-1.05, 8.52, 27.28], [-2.69, 3.63, 26.76], [-6.36, 5.43, 26.19], [-4.44, 5.56, 25.75], [1.04, 4.41, 46.77], [1.36, 2.56, 46.25], [-7.11, 6.92, 46.02], [0.27, 5.41, 45.28], [0.02, 2.55, 44.67], [-0.58, 6.4, 43.66], [0.73, 1.4, 43.18], [1.08, 4.37, 42.61], [-1.64, 3.04, 42.04], [-7.59, 6.61, 41.57], [-0.37, 2.69, 40.47], [0.03, 0.69, 40.01], [-6.15, 8.28, 39.43], [-0.95, 3.73, 38.84], [1.08, 4.02, 38.39], [-1.69, 4.81, 37.29], [1.82, 2.94, 36.84], [-0.05, 2.79, 36.25], [-0.53, 4.61, 35.67], [-6.48, 8.18, 35.21], [0.73, 4.26, 34.11], [1.14, 2.26, 33.65], [-7.26, 6.71, 33.07], [0.16, 5.3, 32.48], [-0.03, 2.46, 32.02], [-0.58, 6.38, 30.93], [0.73, 1.38, 30.46], [1.08, 4.38, 29.89], [-1.6, 3.08, 29.34], [-7.57, 6.62, 28.82], [-0.28, 2.77, 27.82], [0.07, 0.79, 27.23], [-6.07, 8.48, 26.38], [-0.8, 3.89, 26.28], [1.11, 4.15, 25.63], [-2.28, 9.12, 46.77], [-1.97, 7.26, 46.25], [-1.56, 5.35, 46.02], [-3.06, 10.12, 45.28], [-3.31, 7.25, 44.67], [-3.91, 11.1, 43.66], [-2.59, 6.1, 43.18], [-2.25, 9.07, 42.61], [-4.96, 7.75, 42.04], [-2.04, 5.04, 41.57], [-3.7, 7.39, 40.47], [-3.3, 5.39, 40.01], [-0.6, 6.71, 39.43], [-4.28, 8.43, 38.84], [-2.25, 8.73, 38.39], [-5.02, 9.52, 37.29], [-1.51, 7.65, 36.84], [-3.38, 7.49, 36.25], [-3.86, 9.31, 35.67], [-0.93, 6.61, 35.21], [-2.59, 8.96, 34.11], [-2.19, 6.96, 33.65], [-1.71, 5.14, 33.07], [-3.17, 10.0, 32.48], [-3.36, 7.16, 32.02], [-3.91, 11.09, 30.93], [-2.6, 6.11, 30.47], [-2.26, 9.09, 29.88], [-4.97, 7.79, 29.3], [-2.0, 5.07, 28.88], [-3.74, 7.45, 27.75], [-3.27, 5.41, 27.31], [-0.49, 6.73, 26.75], [-4.11, 8.5, 26.11], [-2.18, 8.64, 25.67]], "largest_force_eV_per_A": 0.034}, "notes_on_the_results": {"warnings": ["RbCaF₃'s bare levels, and so the dipole, are those of its partly filled plane, and may be far from a real surface's. So may the line-up, where the crystals hardly bond.", "Alone, the slab of Au₂O₃ has states deep in its gap, as a face that isn't fully reconstructed does. Its bare levels, the dipole and the work may therefore be far from a real surface's, and so may the line-up where the crystals hardly bond.", "The joined cell has rearranged, moving an atom of F in RbCaF₃ by 3.7 Å, and another search could end elsewhere."]}, "run_times": ["structure search with the learned potential PET-MAD and D3 (230 atoms): 846 s on 16 vCPUs (AMD EPYC).", "r²SCAN+rVV10 potentials and edges of a bulk crystal in our DFT code, 2 runs (5 to 10 atoms): 3 to 10 s each on 16 vCPUs (AMD EPYC).", "HSE06 band edges of a bulk crystal in our DFT code, 2 runs (5 to 10 atoms): 7 to 13 s each on 16 vCPUs (AMD EPYC, Intel Xeon).", "r²SCAN+rVV10 relaxation of a slab in our DFT code, 3 runs (90 to 230 atoms): 83 to 1,099 s each on 16 vCPUs (AMD EPYC, Intel Xeon).", "r²SCAN+rVV10 single point of a slab in our DFT code, 3 runs (90 to 230 atoms): 63 to 377 s each on 16 vCPUs (AMD EPYC, Intel Xeon)."]}